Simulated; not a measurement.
{"formula": "Cs2Ce4Cu4S9", "space_group": "C2/m", "property": "plasma frequency and Fermi velocity", "method": {"name": "r²SCAN", "program": "The DFT code and BoltzTraP2 26.3.1", "known_error": "In our tests on 28 metals, its plasma frequencies missed the measured ones by 13% in the median and were mostly too high, most of all in the magnets Fe and FeSn, at 1.7 and 2.6 times the measured."}, "notes": ["BoltzTraP2 interpolated the bands from 396 irreducible k-points. The sums over the Fermi surface are at 300 K, without spin–orbit coupling. The plasma frequency is Drude's, unscreened. All electrons are taken to have one mean free path λ, which isn't calculated. Correlations that make electrons heavier are left out.", "These are the figures of the magnetic order that is given, and can change much with that order.", "Where Ce's 4f states lie at the Fermi level, their correlation can make the real velocity and plasma frequency far lower.", "The remaining notes are on the crystal's structure and ground state.", "r²SCAN leaves the 4f electron of trivalent Ce at the Fermi level, which can make an insulator a metal. A partly filled 4f shell has several states in r²SCAN, and a calculation can end in one that is up to 0.1 eV per atom above the lowest.", "r²SCAN can give a metal moments that are too large, or that the real one lacks, and can choose the wrong order."], "caution": "Some of these results are doubtful; see the notes after them.", "structure": {"cell": {"a": 14.3, "b": 4.082, "c": 16.884, "beta": 107.07}, "sites": [["Cs", "4i", 0.0301, 0, 0.7631], ["Ce", "4i", 0.228, 0, 0.6016], ["Ce", "4i", 0.3481, 0, 0.9485], ["Cu", "4i", 0.2275, 0, 0.2071], ["Cu", "4i", 0.4288, 0, 0.5362], ["S", "2a", 0, 0, 0], ["S", "4i", 0.1404, 0, 0.4289], ["S", "4i", 0.2944, 0, 0.0982], ["S", "4i", 0.3322, 0, 0.7751], ["S", "4i", 0.4033, 0, 0.3898]], "relaxed_in": "r²SCAN", "starting_structure": "a guess, made by putting other elements into a known structure and scaling its cell"}, "values": {"plasma_frequency_eV": 0.41, "rms_fermi_velocity_1e5_m_per_s": 0.88, "resistivity_times_mean_free_path_1e-16_ohm_m2": 495, "lowest_plasma_frequency_eV": 0.01, "highest_plasma_frequency_eV": 0.59, "resistivity_times_mean_free_path_along_best_axis_1e-16_ohm_m2": 230, "resistivity_times_mean_free_path_along_worst_axis_1e-16_ohm_m2": null, "spin_polarisation_of_current_percent": 100}, "ground_state": {"method": "r²SCAN", "program": "dft", "energy_above_hull_meV_per_atom": 35, "magnetic_order": "ferromagnetic", "kind_of_order_is_decided_in_this_method": false}, "notes_on_the_results": {"notes": ["The plasma frequency is 0.59 eV along b, 0.38 along a and 0.01 normal to the ab plane, with a root mean square of 0.41.", "The resistivity times λ is 230 × 10⁻¹⁶ Ω m² along b, 585 along a and over 100000 normal to the ab plane, with a harmonic mean of 495. A product of over 999 isn't given as a value, since it is only rough, and the k-mesh's noise can make it far too low.", "The mean plasma frequency is 0.41 eV for the majority spin and 0.01 eV for the minority spin, which add in squares. In these sums the two spins have 0.20 and 0.00 states per eV and atom. With one relaxation time, the current's spin polarisation is 100%, in favour of the majority spin.", "A plasma frequency under 0.2 eV may be mostly the k-mesh's noise.", "In this method it has few carriers, whose number rests on a slight overlap of the bands, so these figures are only rough.", "The remaining notes are on the crystal's structure and ground state.", "The magnetic order is undecided, since the lowest states are too close to rank with confidence.", "The ground state's bands, in r²SCAN, touch or overlap only slightly, and that functional can close a real gap."]}, "run_times": {"this_property": ["r²SCAN single point with band energies, 3 runs (19 atoms, 288 k-points, spin-polarised): from 9.1 min (bands at 121 k-points) to 20 min (bands at 396 k-points) on 16 vCPUs (Intel Xeon), summing to 44 min.", "r²SCAN single point with band energies, 5 runs (19 atoms, 288 k-points, spin-polarised): from 13 min (bands at 320 k-points) to 22 min (bands at 396 k-points) on 32 vCPUs, summing to 78 min.", "r²SCAN single point with band energies, with its SCF unconverged, 5 runs (19 atoms, 288 k-points, spin-polarised): from 12 min (bands at 121 k-points) to 27 min (bands at 320 k-points) on 16 vCPUs (Intel Xeon), summing to 86 min.", "BoltzTraP2, band interpolation and Boltzmann transport, 3 runs (19 atoms, 6 bands): from 2 s (64 irreducible k-points) to 4 s (396 irreducible k-points) on 4 vCPUs, summing to 8 s.", "Together these used 76 vCPU-hours."]}}